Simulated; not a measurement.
{"formula": "GaCrTi3Se8", "space_group": "R3m", "property": "magnetocrystalline anisotropy and orbital moments", "method": {"name": "r²SCAN with spin–orbit coupling, by second variation with a local stand-in for r²SCAN's exchange–correlation kernel in the spins' response", "program": "dft", "known_error": "Our tests hardly cover such a crystal, and so don't give its error."}, "notes": ["In the calculated order, spins are parallel out to 3.22 Å, and opposed in all of the Cr–Ti pairs at 3.38 Å and in 1/3 at 4.04 Å. The real crystal's pattern can be another.", "Orbital moments are means over a site's atoms, within atomic spheres, in second variation, and positive where parallel to the atom's spin.", "The finest k-mesh has 288 points, with 303 empty bands and a smearing of 0.05 eV.", "The anisotropy is for 0 K, and includes the dipolar energy. We haven't tested the orbital moments against measurements.", "An element's sites are numbered as they come in the structure.", "The remaining notes are on the crystal's structure and ground state.", "r²SCAN can choose the wrong magnetic order, or give one to a crystal that really has none."], "caution": "Some of these results are doubtful; see the notes after them.", "values": {"anisotropy_constant_MJ_per_m3": 0.0045, "anisotropy_energy_meV_per_magnetic_atom": 0.002, "easy_axis": "[0.50 1 0.09]", "hard_axis": "[−0.36 −0.72 1]", "direction_is_clear_of_the_known_error": false, "orbital_moments_μB": {"spins along [0.50 1 0.09]": {"Ti": -0.013}, "spins along a": {"Ti": -0.005}}}, "structure": {"cell": {"a": 7.391, "c": 18.19}, "sites": [["Ga", "3a", 0, 0, 0], ["Cr", "3a", 0, 0, 0.3777], ["Ti", "9b", 0.1879, 0.8121, 0.1995], ["Se", "3a", 0, 0, 0.1321], ["Se", "3a", 0, 0, 0.6242], ["Se", "9b", 0.1671, 0.8329, 0.453], ["Se", "9b", 0.1787, 0.8213, 0.9528]], "relaxed_in": "r²SCAN", "starting_structure": "a guess, made by putting other elements into another crystal's structure, and relaxing or resizing it with learned potentials"}, "ground_state": {"method": "r²SCAN", "program": "dft", "energy_above_hull_meV_per_atom": 1, "magnetic_order": "antiferromagnetic"}, "notes_on_the_results": {"notes": ["These values may be far off, even in sign, since it is an insulator whose Ti has 0 of one spin's d orbitals, and none of the other's, over 80% full.", "Spin–orbit coupling is added to the collinear state by second variation. In r²SCAN the spin moments within atomic spheres are Cr ±2.84; Ti ±0.55 and ±0.47; Se4 ±0.03 μB. The magnetic atoms are taken to be those of Cr and Ti. Without spin–orbit coupling, and on a rough k-mesh, the gap is about 0.2 eV.", "The easiest direction comes out as [0.50 1 0.09]. Spins along a cost 0.0020 meV per magnetic atom more, and along [−0.36 −0.72 1], the hardest, 0.0290. The barrier between the first two is K = 0.0045 MJ/m³, to within about 0.0006 from the k-points and their smearing. K is less than semilocal functionals usually miss by in an insulator, so which direction is easier isn't settled. The order has less symmetry than the crystal, and this is for the domain whose spins are reversed by the shortest step along [110] and kept by that along a.", "In meV per magnetic atom, the energy along a less that along [0.50 1 0.09] is made of +0.0035 from spin–orbit coupling in second variation and −0.0015 from the dipolar fields of every atom's moment, an anion's too (without a sample's shape). Half the change in each element's spin–orbit energy is Ga −0.0002, Cr −0.0024, Ti +0.0045, Se +0.0013. That splits what two elements cause together equally between them, and would add up to the first part if second order were exact.", "The DFT code's own check of how the spins respond is poor here, so second variation may be far off a self-consistent result.", "The remaining notes are on the crystal's structure and ground state.", "In its magnetic order, a distortion shifts atoms by up to 0.06 Å, which is averaged out in the structure that is given.", "Calculated moments can open a gap as narrow as this crystal's in one that is really a metal, as r²SCAN's do in TaSe₂, though a real gap may also be wider."]}, "run_times": {"this_property": ["r²SCAN single point with force-theorem magnetic anisotropy, 2 runs (26 atoms, 36 k-points, spin-polarised): 3.9 min and 37 min (288-point k-mesh for the non-self-consistent bands) on 16 vCPUs.", "pymatgen, Ewald sums of magnetic dipoles: 1 s on 4 vCPUs (AMD EPYC).", "Together these used 11 vCPU-hours."]}}